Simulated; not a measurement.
{"material": "P4/mmm TaRu(110) on P-3m1 Pd₃P₂S₈(0001)", "family": "metals on semiconductors and insulators", "design": {"substrate": "Pd3P2S8", "film": "TaRu", "fit": 1}, "method": "One abrupt interface between two stoichiometric slabs in vacuum, at 0 K, with the film strained to the substrate. Indices are on the axes of each space group's standard setting. Each crystal was relaxed beforehand in r²SCAN+rVV10 in VASP. The learned potential PET-MAD ranked its faces and endings, and with D3 chose the arrangement, and but for magnetic metals and some other magnets set the film's thinning and inner displacements and each slab's far face, which DFT holds as they are. r²SCAN+rVV10 in our DFT code (PAW, 480 eV, dipole correction) relaxed up to 6 Å on each side of the interface, and the same atoms of each slab alone, for up to three pairs of endings. The values are those of the pair with the highest work of separation less the cost of its two cuts, which is the potential's less what the bare slabs gain in DFT. Band edges are those of the unstrained bulk crystals in HSE06, plus any spin–orbit shift from r²SCAN in VASP, lined up by the atoms' potentials in each slab's middle, and followed to the interface along any field there.", "check_against_measurements": {"summary": "The barriers were compared with published measurements on 249 pairs, whatever face was measured and with a pair's two barriers related by its measured gap, and were 0.45 eV off for electrons and 0.53 for holes (root mean square), with the largest misses on wide gaps. Their differences between two substrates under one metal beat predicting none, though for electrons only narrowly without the gaps of over 5 eV, but those between two metals on one substrate didn't: they were 0.44 eV off against 0.38, though 70% of those measured at 0.2 eV or more had the right sign. The works were compared with those of 62 pairs, mostly from liquid drops on ceramics or glass and then raised by 28% (the median by which the solid metals' calculated surface energies exceed their liquids' measured surface tensions), and were 0.76 J/m² too high on average, most of all on nitrides, SiC and diamond, and their differences were worse than predicting none (1.04 against 0.54 J/m²). The dipole is unchecked. Where two metals' barriers were calculated to differ by 0.65 eV or more, the measured difference was typically a third of that, so a ranking of metals is the calculation's, and may not hold in real contacts. The 25 electron barriers that were calculated at 0.6 eV or less, with 1.5 eV or more for holes, were 0.5 eV too low on average. About a fifth of the library was added after this comparison: most of its magnets, ordered alloys and semimetals, every crystal of over 24 atoms, and those with Pr, Nd or a noble gas. Eleven electron barriers with those metals, seven of them Cr's, were then 0.77 eV off, or 0.43 without Cr on BN, which was 2.2 eV too low. Three more were stopped unfinished.", "properties": {"electron barrier": {"bar": "missed, with an error in a change of substrate of 0.63 eV, against a bar of 0.40 and 1.31 for predicting no change", "least_change_taken_as_resolved": "0.65 eV"}, "hole barrier": {"bar": "missed, with an error in a change of substrate of 0.80 eV, against a bar of 0.40 and 1.71 for predicting no change", "least_change_taken_as_resolved": "0.8 eV"}}, "failed": {"a barrier's change between two metals on one substrate": "an error of 0.44 eV, against a bar of 0.40 and 0.38 for predicting no change", "work of separation": "an error in a change of 1.04 J/m², against a bar of 0.45 and 0.54 for predicting no change"}}, "known_limit": "Against measurements of liquid metals on crystals with a gap, this method's works of separation did worse than predicting no change. They are those of ideal, clean faces, and can be many times the measured ones, above all on diamond, SiC and nitrides.", "warnings": ["Nothing tests how far the two crystals would react in time, or whether this interface could be grown. Other faces, endings or oxygen contents can give very different values."], "caution": "Some of these results are doubtful; see the notes after them.", "substrate": {"formula": "Pd3P2S8", "space_group": "P-3m1", "lattice_lengths_A": [6.863, 6.863, 7.261], "face": "(0001)", "cells_in_the_ending": 1, "outer_planes_before_relaxing": "S, P at 1.9 Å, S₃ at 3.0 Å", "on_the_relaxed_bare_face": "each element's outermost atom lies at a depth of 0.0 Å for S, 1.9 Å for P and 4.3 Å for Pd", "hse06_gap_eV": 2.52, "r2scan_rvv10_gap_without_spin_orbit_coupling_eV": 1.69, "spin_orbit_coupling_included": true, "bare_ionisation_energy_eV": 7.01, "bare_electron_affinity_eV": 4.49}, "film": {"formula": "TaRu", "space_group": "P4/mmm", "lattice_lengths_A": [3.042, 3.042, 3.378], "face": "(110)", "cells_in_the_ending": 1, "outer_planes_before_relaxing": "TaRu, TaRu at 2.2 Å", "on_the_relaxed_bare_face": "each element's outermost atom lies at a depth of 0.0 Å for Ta and 0.2 Å for Ru", "note": "The lattice lengths are the unstrained crystal's, and the bare levels the strained film's.", "bare_work_function_eV": 4.62}, "fit": "8 cells of TaRu(110) on 3 of Pd₃P₂S₈(0001), with [001] along [11-20], in 122.4 Å² and 213 atoms; the film is strained by +3.6% and +1.6% in the plane and −3.6% along its normal", "values": {"electron_barrier_eV": 1.06, "hole_barrier_eV": 1.46, "work_of_separation_J_per_m2": 2.59, "shortest_distance_across_A": 2.14, "interface_dipole_eV": -0.93}, "standard_errors": {}, "definitions": {"electron_barrier_eV": "The substrate's conduction edge less the Fermi level.", "hole_barrier_eV": "The Fermi level less the substrate's valence edge.", "work_of_separation_J_per_m2": "The energy to part the interface into two relaxed slabs, with the film still strained.", "shortest_distance_across_A": "The shortest distance between an atom of the substrate and one of the film.", "interface_dipole_eV": "How far joining raises the film's levels against the substrate's, from where a common vacuum level puts them."}, "search": ["the learned potential PET-MAD, with D3's dispersion, relaxed 32 placings, and has a work of separation of 2.83 J/m² for this one", "Pd₃P₂S₈ ends, before relaxing and in one cell of its face, in S, P at 1.9 Å, S₃ at 3.0 Å", "TaRu ends, before relaxing and in one cell of its face, in TaRu, TaRu at 2.2 Å"], "other_endings": [], "bonding": "shortest distance across 2.14 Å (Ru–P, the film's atom first); contacts within 1.17 times their covalent radii and 0.7 Å of both atoms' shortest: Ru–P 3.3 per nm² at 2.14–2.33 Å, Ru–S 6.5 per nm² at 2.25–2.55 Å, Ta–P 4.1 per nm² at 2.32–2.85 Å, Ta–S 13.1 per nm² at 2.36–2.98 Å", "structure": {"cell_A": [[6.863, 0.0, 0.0], [-3.432, 17.831, 0.0], [0.0, 0.0, 48.0]], "symbols": "S P S S S Pd Pd Pd S S S P S S P S S S Pd Pd Pd S S S P S S P S S S Pd Pd Pd S S S P S S P S S S Pd Pd Pd S S S P S S P S S S Pd Pd Pd S S S P S S P S S S Pd Pd Pd S S S P S S P S S S Pd Pd Pd S S S P S S P S S S Pd Pd Pd S S S P S S P S S S Pd Pd Pd S S S P S Ta Ru Ta Ru Ta Ru Ta Ru Ta Ru Ta Ru Ta Ru Ta Ru Ta Ru Ta Ru Ta Ru Ta Ru Ta Ru Ta Ru Ta Ru Ta Ru Ta Ru Ta Ru Ta Ru Ta Ru Ta Ru Ta Ru Ta Ru Ta Ru Ta Ru Ta Ru Ta Ru Ta Ru Ta Ru Ta Ru Ta Ru Ta Ru Ta Ru Ta Ru Ta Ru Ta Ru Ta Ru Ta Ru Ta Ru Ta Ru Ta Ru Ta Ru Ta Ru Ta Ru Ta Ru Ta Ru Ta Ru Ta Ru", "substrate_atoms": 117, "positions_from_the_learned_potential_A": [[3.43, 1.98, 7.37], [3.43, 1.99, 9.27], [3.43, 3.82, 10.34], [1.84, 1.07, 10.34], [5.02, 1.07, 10.34], [5.15, 2.98, 11.7], [1.71, 2.98, 11.69], [-0.0, 5.94, 11.69], [0.0, 2.13, 13.05], [1.58, 4.88, 13.05], [5.28, 4.88, 13.05], [-0.0, 3.96, 14.11], [3.43, 1.98, 14.63], [-0.0, 3.96, 16.01], [3.43, 1.98, 16.54], [3.43, 3.81, 17.59], [1.85, 1.07, 17.59], [5.02, 1.07, 17.59], [5.15, 2.97, 18.95], [1.72, 2.97, 18.95], [-0.0, 5.94, 18.95], [-0.0, 2.13, 20.32], [1.59, 4.88, 20.32], [5.28, 4.88, 20.32], [-0.0, 3.96, 21.37], [3.43, 1.98, 21.89], [-0.0, 3.96, 23.28], [3.43, 1.98, 23.8], [3.34, 3.86, 24.75], [1.95, 1.06, 24.98], [5.12, 1.19, 24.83], [5.08, 3.17, 26.15], [1.8, 3.01, 26.26], [-0.08, 6.03, 26.16], [-0.15, 2.39, 27.56], [1.66, 5.11, 27.49], [4.92, 5.2, 27.32], [0.25, 4.16, 28.7], [-1.02, 7.78, 29.06], [-0.0, 7.92, 7.37], [0.0, 7.93, 9.27], [0.0, 9.76, 10.34], [5.27, 7.01, 10.34], [1.59, 7.01, 10.34], [1.72, 8.92, 11.7], [5.14, 8.92, 11.69], [3.43, 11.89, 11.69], [3.43, 8.07, 13.05], [-1.85, 10.82, 13.05], [1.84, 10.82, 13.05], [3.43, 9.91, 14.11], [-0.0, 7.92, 14.63], [3.43, 9.91, 16.01], [-0.0, 7.92, 16.54], [-0.0, 9.76, 17.59], [5.28, 7.01, 17.59], [1.59, 7.01, 17.59], [1.72, 8.92, 18.95], [5.15, 8.92, 18.95], [3.43, 11.89, 18.95], [3.43, 8.07, 20.32], [-1.85, 10.82, 20.32], [1.85, 10.82, 20.32], [3.43, 9.91, 21.37], [-0.0, 7.92, 21.89], [3.43, 9.91, 23.28], [-0.0, 7.92, 23.8], [-0.05, 9.8, 24.7], [5.23, 6.98, 24.71], [1.57, 6.94, 24.74], [1.61, 8.88, 26.09], [5.1, 8.91, 26.01], [3.26, 11.86, 26.29], [3.35, 8.02, 27.28], [-1.81, 10.76, 27.47], [1.41, 10.74, 27.36], [3.69, 9.6, 28.63], [2.36, 12.6, 29.23], [3.43, 13.87, 7.37], [3.43, 13.87, 9.27], [3.43, 15.7, 10.34], [1.84, 12.96, 10.34], [-1.85, 12.96, 10.34], [-1.71, 14.86, 11.7], [1.71, 14.86, 11.69], [3.43, 0.0, 11.69], [0.0, 14.02, 13.05], [1.58, 16.77, 13.05], [-1.59, 16.77, 13.05], [-0.0, 15.85, 14.11], [3.43, 13.87, 14.63], [-0.0, 15.85, 16.01], [3.43, 13.87, 16.54], [3.43, 15.7, 17.59], [1.85, 12.95, 17.59], [-1.85, 12.95, 17.59], [-1.72, 14.86, 18.95], [1.72, 14.86, 18.95], [-0.0, 17.83, 18.95], [-0.0, 14.02, 20.32], [1.59, 16.77, 20.32], [-1.59, 16.77, 20.32], [-0.0, 15.85, 21.37], [3.43, 13.87, 21.89], [-0.0, 15.85, 23.28], [3.43, 13.87, 23.8], [3.44, 15.64, 25.07], [1.77, 13.1, 25.02], [-1.93, 12.87, 24.96], [-1.7, 14.75, 26.4], [1.77, 14.92, 26.6], [0.22, 17.82, 26.23], [-0.11, 13.98, 28.2], [1.92, 16.87, 28.26], [-1.6, 16.88, 27.2], [-1.36, 16.91, 29.26], [3.61, 2.09, 28.59], [2.19, 16.89, 40.63], [0.48, 14.65, 40.5], [5.61, 1.28, 38.59], [0.46, 16.88, 38.48], [2.18, 16.88, 36.44], [3.9, 1.28, 36.42], [5.59, 1.24, 34.45], [0.28, 16.86, 34.37], [2.13, 16.88, 32.47], [4.05, 1.3, 32.31], [5.64, 1.39, 29.84], [0.67, 16.99, 30.39], [2.19, 12.43, 40.63], [0.48, 10.19, 40.5], [2.18, 14.65, 38.59], [0.46, 12.42, 38.48], [2.18, 12.42, 36.44], [0.47, 14.65, 36.42], [2.17, 14.66, 34.42], [0.66, 12.43, 34.33], [2.24, 12.43, 32.01], [0.63, 14.64, 32.23], [1.93, 14.85, 29.79], [0.24, 12.43, 30.25], [2.19, 7.97, 40.63], [0.48, 5.74, 40.5], [2.18, 10.19, 38.59], [0.46, 7.96, 38.48], [2.18, 7.97, 36.44], [0.47, 10.19, 36.42], [2.2, 10.14, 34.37], [0.31, 8.0, 34.34], [2.26, 7.88, 32.4], [0.6, 10.22, 32.3], [1.85, 10.26, 29.88], [0.83, 7.96, 30.35], [2.19, 3.51, 40.63], [0.48, 1.28, 40.5], [2.18, 5.74, 38.59], [0.46, 3.51, 38.48], [2.18, 3.51, 36.44], [0.47, 5.74, 36.42], [2.17, 5.76, 34.38], [0.29, 3.5, 34.38], [2.28, 3.59, 32.52], [0.29, 5.74, 32.27], [2.18, 5.69, 30.18], [0.68, 3.34, 30.65], [-1.24, 16.89, 40.63], [3.91, 14.65, 40.5], [2.18, 1.28, 38.59], [-2.97, 16.88, 38.48], [-1.25, 16.88, 36.44], [0.47, 1.28, 36.42], [2.13, 1.29, 34.21], [-2.86, 16.84, 34.41], [-1.34, 16.88, 32.16], [0.22, 1.21, 32.38], [2.19, 1.29, 30.39], [3.46, 16.96, 30.3], [-1.24, 12.43, 40.63], [3.91, 10.19, 40.5], [-1.25, 14.65, 38.59], [3.89, 12.42, 38.48], [-1.25, 12.42, 36.44], [3.9, 14.65, 36.42], [-1.28, 14.61, 34.21], [3.73, 12.41, 34.31], [-1.23, 12.39, 32.38], [3.63, 14.67, 32.23], [-1.26, 14.68, 30.33], [4.3, 12.36, 30.31], [-1.24, 7.97, 40.63], [3.91, 5.74, 40.5], [-1.25, 10.19, 38.59], [3.89, 7.96, 38.48], [-1.25, 7.97, 36.44], [3.9, 10.19, 36.42], [-1.25, 10.24, 34.26], [4.1, 8.0, 34.35], [-1.21, 8.01, 32.02], [3.72, 10.14, 32.2], [-1.16, 10.15, 30.01], [3.74, 7.86, 30.26], [5.62, 3.51, 40.63], [3.91, 1.28, 40.5], [5.61, 5.74, 38.59], [3.89, 3.51, 38.48], [5.61, 3.51, 36.44], [3.9, 5.74, 36.42], [5.65, 5.77, 34.36], [4.07, 3.52, 34.41], [5.54, 3.51, 32.16], [4.05, 5.8, 32.33], [5.36, 5.51, 29.79], [3.73, 3.66, 30.38]], "relaxed_positions_A": [[3.43, 1.98, 7.37], [3.43, 1.99, 9.27], [3.43, 3.82, 10.34], [1.84, 1.07, 10.34], [5.02, 1.07, 10.34], [5.15, 2.98, 11.7], [1.71, 2.98, 11.69], [-0.0, 5.94, 11.69], [0.0, 2.13, 13.05], [1.58, 4.88, 13.05], [5.28, 4.88, 13.05], [0.0, 3.96, 14.11], [3.43, 1.98, 14.63], [0.0, 3.96, 16.01], [3.43, 1.98, 16.54], [3.43, 3.81, 17.59], [1.85, 1.07, 17.59], [5.02, 1.07, 17.59], [5.15, 2.97, 18.95], [1.72, 2.97, 18.95], [0.0, 5.94, 18.95], [0.0, 2.13, 20.32], [1.59, 4.88, 20.32], [5.28, 4.88, 20.32], [0.0, 3.96, 21.37], [3.43, 1.98, 21.89], [0.0, 3.96, 23.28], [3.43, 1.98, 23.8], [3.38, 3.86, 24.76], [1.97, 1.04, 24.98], [5.15, 1.19, 24.79], [5.11, 3.13, 26.16], [1.84, 2.99, 26.26], [-0.03, 6.03, 26.14], [-0.09, 2.36, 27.55], [1.7, 5.08, 27.48], [5.0, 5.19, 27.35], [0.33, 4.1, 28.7], [-0.84, 7.87, 29.17], [-0.0, 7.92, 7.37], [0.0, 7.93, 9.27], [0.0, 9.76, 10.34], [5.27, 7.01, 10.34], [1.59, 7.01, 10.34], [1.72, 8.92, 11.7], [5.14, 8.92, 11.69], [3.43, 11.89, 11.69], [3.43, 8.07, 13.05], [-1.85, 10.82, 13.05], [1.84, 10.82, 13.05], [3.43, 9.91, 14.11], [0.0, 7.92, 14.63], [3.43, 9.91, 16.01], [0.0, 7.92, 16.54], [0.0, 9.76, 17.59], [5.28, 7.01, 17.59], [1.59, 7.01, 17.59], [1.72, 8.92, 18.95], [5.15, 8.92, 18.95], [3.43, 11.89, 18.95], [3.43, 8.07, 20.32], [-1.85, 10.82, 20.32], [1.85, 10.82, 20.32], [3.43, 9.91, 21.37], [0.0, 7.92, 21.89], [3.43, 9.91, 23.28], [0.0, 7.92, 23.8], [-0.11, 9.79, 24.71], [5.26, 6.94, 24.7], [1.59, 6.94, 24.68], [1.58, 8.9, 26.03], [5.06, 8.84, 26.03], [3.21, 11.83, 26.32], [3.28, 7.9, 27.13], [-2.03, 10.57, 27.6], [1.38, 10.72, 27.4], [3.42, 9.26, 28.66], [2.44, 12.57, 29.28], [3.43, 13.87, 7.37], [3.43, 13.87, 9.27], [3.43, 15.7, 10.34], [1.84, 12.96, 10.34], [-1.85, 12.96, 10.34], [-1.71, 14.86, 11.7], [1.71, 14.86, 11.69], [3.43, 0.0, 11.69], [0.0, 14.02, 13.05], [1.58, 16.77, 13.05], [-1.59, 16.77, 13.05], [0.0, 15.85, 14.11], [3.43, 13.87, 14.63], [0.0, 15.85, 16.01], [3.43, 13.87, 16.54], [3.43, 15.7, 17.59], [1.85, 12.95, 17.59], [-1.85, 12.95, 17.59], [-1.72, 14.86, 18.95], [1.72, 14.86, 18.95], [0.0, 17.83, 18.95], [0.0, 14.02, 20.32], [1.59, 16.77, 20.32], [-1.59, 16.77, 20.32], [0.0, 15.85, 21.37], [3.43, 13.87, 21.89], [0.0, 15.85, 23.28], [3.43, 13.87, 23.8], [3.54, 15.64, 25.06], [1.77, 13.1, 25.02], [-1.96, 12.82, 25.0], [-1.68, 14.7, 26.42], [1.84, 14.93, 26.67], [0.25, 17.76, 26.13], [-0.14, 13.95, 28.32], [2.15, 16.75, 28.39], [-1.5, 16.84, 27.21], [-1.19, 16.99, 29.28], [3.76, 2.15, 28.74], [2.32, 16.96, 40.75], [0.61, 14.73, 40.63], [5.74, 1.35, 38.72], [0.59, 16.95, 38.61], [2.31, 16.96, 36.57], [4.03, 1.35, 36.54], [5.75, 1.36, 34.52], [0.64, 16.95, 34.51], [2.3, 16.95, 32.48], [4.23, 1.36, 32.4], [5.81, 1.42, 30.0], [0.85, 17.03, 30.4], [2.32, 12.5, 40.75], [0.61, 10.27, 40.63], [2.31, 14.73, 38.72], [0.59, 12.5, 38.61], [2.31, 12.5, 36.57], [0.6, 14.73, 36.54], [2.31, 14.69, 34.48], [0.76, 12.5, 34.46], [2.35, 12.42, 32.16], [0.8, 14.71, 32.32], [2.14, 14.82, 29.96], [0.31, 12.43, 30.31], [2.32, 8.04, 40.75], [0.61, 5.81, 40.63], [2.31, 10.27, 38.72], [0.59, 8.04, 38.61], [2.31, 8.04, 36.57], [0.6, 10.27, 36.54], [2.3, 10.24, 34.39], [0.45, 8.07, 34.44], [2.39, 8.08, 32.48], [0.4, 10.3, 32.36], [1.99, 10.3, 30.17], [1.1, 7.9, 30.35], [2.32, 3.59, 40.75], [0.61, 1.35, 40.63], [2.31, 5.81, 38.72], [0.59, 3.58, 38.61], [2.31, 3.58, 36.57], [0.6, 5.81, 36.54], [2.31, 5.84, 34.52], [0.45, 3.58, 34.5], [2.4, 3.54, 32.63], [0.69, 5.79, 32.38], [2.35, 5.69, 30.15], [0.78, 3.42, 30.67], [-1.11, 16.96, 40.75], [4.04, 14.73, 40.63], [2.31, 1.35, 38.72], [-2.84, 16.95, 38.61], [-1.12, 16.96, 36.57], [0.6, 1.35, 36.54], [2.3, 1.29, 34.37], [-2.9, 16.92, 34.53], [-1.15, 16.93, 32.37], [0.38, 1.3, 32.48], [2.32, 1.3, 30.51], [3.65, 17.01, 30.36], [-1.11, 12.5, 40.75], [4.04, 10.27, 40.63], [-1.12, 14.73, 38.72], [4.02, 12.5, 38.61], [-1.12, 12.5, 36.57], [4.03, 14.73, 36.54], [-1.13, 14.8, 34.35], [3.85, 12.49, 34.45], [-1.11, 12.63, 32.53], [3.77, 14.71, 32.34], [-1.11, 14.81, 30.43], [4.37, 12.43, 30.42], [-1.11, 8.04, 40.75], [4.04, 5.81, 40.63], [-1.12, 10.27, 38.72], [4.02, 8.04, 38.61], [-1.12, 8.04, 36.57], [4.03, 10.27, 36.54], [-1.13, 10.31, 34.45], [4.21, 8.07, 34.46], [-1.01, 7.95, 32.15], [4.23, 10.24, 32.34], [-1.16, 10.25, 30.06], [3.97, 7.87, 30.39], [5.75, 3.59, 40.75], [4.04, 1.35, 40.63], [5.74, 5.81, 38.72], [4.02, 3.58, 38.61], [5.74, 3.58, 36.57], [4.03, 5.81, 36.54], [5.75, 5.84, 34.4], [4.19, 3.58, 34.52], [5.72, 3.62, 32.29], [3.97, 5.82, 32.43], [5.49, 5.54, 29.8], [3.92, 3.7, 30.49]], "largest_force_eV_per_A": 0.058}, "notes_on_the_results": {"warnings": ["The joined cell has rearranged, moving an atom of S in Pd₃P₂S₈ by 4.5 Å, and another search could end elsewhere.", "The crystals have begun to react or mix, and the values include that. These atoms have lost at least half of their shortest bonds to their own crystal, and are bonded to the other: 3 P of Pd₃P₂S₈ (from S to Ru), 3 S of Pd₃P₂S₈ (from P to Ru), 1 S of Pd₃P₂S₈ (from P to Ta) and 1 S of Pd₃P₂S₈ (from Pd to Ru)."]}, "run_times": ["structure search with the learned potential PET-MAD and D3 (213 atoms): 460 s on 16 vCPUs (Intel Xeon).", "r²SCAN+rVV10 potentials and edges of a bulk crystal in our DFT code (13 atoms): 12 s on 16 vCPUs (Intel Xeon).", "HSE06 band edges of a bulk crystal in our DFT code (13 atoms): 12 s on 16 vCPUs (AMD EPYC).", "r²SCAN+rVV10 relaxation of a slab in our DFT code, 2 runs (213 atoms): 2,851 to 4,080 s each on 60 vCPUs (Intel Xeon).", "r²SCAN+rVV10 single point of a slab in our DFT code (213 atoms): 510 s on 60 vCPUs (AMD EPYC).", "r²SCAN+rVV10 relaxation of a slab in our DFT code, 2 runs (96 to 117 atoms): 127 to 557 s each on 16 vCPUs (AMD EPYC).", "r²SCAN+rVV10 single point of a slab in our DFT code, 2 runs (96 to 117 atoms): 150 to 201 s each on 16 vCPUs (Intel Xeon)."]}